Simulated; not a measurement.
{"film": "amorphous In–Ga–Zn oxide (In:Ga:Zn = 1:3:6)", "defect": "an oxygen vacancy", "series": "Oxygen vacancies in amorphous In–Ga–Zn oxide (In:Ga:Zn = 1:3:6), from site to site", "method": "Plane-wave PAW DFT in our DFT code, at the one k-point (¼, ¼, ¼) and at the film's own fixed lattice. r²SCAN found the structures, with the middle of a smooth cutoff at 330 eV in the searches and then at 540 eV. HSE06, DD-PBE0 and HISS are single points at those structures, at 510 eV. DD-PBE0 has 1/ε∞ = 0.288 of exact exchange, by the film's calculated ε∞, and HISS is a double range-separated hybrid. An even number of electrons was relaxed without spin, and then tested for a lower magnetic state in r²SCAN, but in the hybrids only at saddles with a narrow gap. \"HSE06, relaxed\" is no single point, but has each structure converged again in HSE06. At each charge DFT relaxed starting structures about the site, and for a full shell that stayed there a learned potential proposed more. The lowest form at the site was taken, which needn't be the lowest in the cell. Where hops were searched, it then settled, step by step, into any lower minimum that it reaches with its electrons kept, either over less than 0.2 eV or, if that minimum is no hop away, by a way no higher than its lowest hop. Values are for the settled form unless they say otherwise. A vacancy lies at that O site of the perfect film which is left over when all O are matched to those by the least movement, so it can move while trapped electrons stay on some of the same metals. An ionised one often settles at another site, and its main level then includes that move. Annealing, which wasn't done, would let an ionised one find lower sites and the glass close up further about it, and so raise its levels. A hop moves an O or H by over 1.5 Å to another site, or changes what an H is bonded to. It keeps any trapped electrons at every minimum and saddle on its way, and in r²SCAN has a barrier back of at least 0.15 eV. Its barrier is r²SCAN's highest saddle over the start, with no zero-point energy or correction for images. Where it has several, those within 0.1 eV of that one were tested too, and some lower ones, as where its prefactor is large. Its rate adds the waiting time over any of them that lengthens the wait by a quarter or more in some method. An untested one may still be the slowest. A rate is along that one way, and counts no time in any minimum but the start. A hop's end may fall further. A single hop may be undone, so these aren't the activation energies of diffusion. Climbing-image nudged elastic bands (NEBs) ran towards the likeliest neighbouring minima. A saddle was sought at each hump, and any that converged was relaxed down both sides, until saddles, or NEBs with no hump, joined the two ends, or a few rounds had run. The lowest hops found are given, with each sort of end in turn. Rates are from harmonic transition-state theory with quantum modes and no thermal expansion, times Skodje and Truhlar's tunnelling factor for a parabolic barrier. A prefactor is one saddle's rate divided by exp(−barrier/kT), so it includes the zero-point energy, which the barrier leaves out. Every method's rate has r²SCAN's prefactor, in which any other mode within 15 cm⁻¹ of zero counts as 15. The modes are the whole cell's, at the lower cutoff. Structures and charges are r²SCAN's. In, Ga and Zn count as bonded to O within 2.65, 2.35 and 2.5 Å, and to H within 2.45, 2.2 and 2.25. A bond to O is broken or made if it passes that by 0.15 Å on both sides. Coordinates are in Å from the O, the vacant site, the H or the middle of two H.", "film's_making": "The film is modelled by 8 cubic, periodic and stoichiometric cells of 154 atoms, with no surface and no hydrogen of their own. A learned potential cooled each from a melt, at 10 K/ps from 1,900 to 700 K, at no pressure. r²SCAN relaxed the cells to zero pressure, though a cube keeps a shear stress of about 1 GPa, and aged them: it put a vacancy (neutral, and +2) or a proton at each O, or a hydride beside each metal atom, relaxed, undid that and relaxed again, and kept any form that was over 0.04 eV lower with no O–O or metal–metal bond. A wider search can still find lower ones. A sputtered or ALD film isn't made so, and its structure may differ.", "known_errors": "At 34 sites r²SCAN's search was repeated with twice the effort and another seed. Of their 50 lowest barriers, 37 stayed within 0.05 eV. The rest moved by a median of 24%, and three several-fold, mostly as the defect began in another form. At the full cutoff and with opposite finite differences, 12 hops' r²SCAN prefactors moved by 0.08 of a decade (root mean square; 20%), but the harmonic approximation itself wasn't tested. Converged again in cells eight times as large, in r²SCAN at the lower cutoff, 61 barriers moved by 0.10 eV (root mean square; 12% of their mean), and most where the defect rearranges the film widely. Nine more had saddles whose filled level lay over r²SCAN's conduction edge or within 0.3 eV of it, and at least four of those ionised. Even with their electrons kept at the defect, the nine fell by 25% on average (17% in HSE06 at those structures), and two by over 75%. At the same structures, 31 r²SCAN barriers differed in VASP by 0.05 eV (root mean square; 6%). Against the RPA at the same structures, 36 barriers of defects with H were on average 12% lower in r²SCAN, and 7 to 8% in HSE06 and DD-PBE0, while HISS's scattered by 12%. For 24 of bare vacancies, the root mean square difference was 5% in HSE06 and DD-PBE0, 10% in r²SCAN and 14% in HISS. ", "lab_check": "We found no measured barrier or rate that is known to be this defect's, so these values are unchecked. Models of films' anneals and transistors' drift that were built on like calculations have missed their tests against measurements.", "cell": {"atoms": "In7 Ga21 Zn42 O84", "side_Å": 12.43, "film's_density_g/cm³": 5.44}, "site": "cell 6, site 112 (GaZn3), an O that was chosen at random, apart from its cell's others", "charges": [{"charge": "+2", "start": {"vacant_O_site_in_the_perfect_film,_which_isn't_the_chosen_one": {"its_metals_(and_how_many_O_each_has)": "Ga at 1.85 Å (4 O), Zn at 1.89 Å (4 O), Zn at 1.92 Å (4 O)", "Bader_charge_e": -1.29, "electron's_potential_energy_over_the_mean_at_O_eV": 0.35}}, "search": "29 relaxations at neighbouring places, 147 NEBs and 140 saddles", "hops": [{"hop": "the vacancy moves", "saddles_on_the_way": 5, "at_the_highest": "a rearrangement on the way", "film's_change": {"furthest_move": "O by 2.78 Å", "move_over_0.5_Å": "5 O, 1 Ga and 2 Zn", "bonds_broken": "1 In–O, 3 Ga–O and 3 Zn–O", "bonds_made": "1 In–O, 3 Ga–O and 4 Zn–O"}, "saddle": {"its_unstable_mode_moves_most": "O", "moving_O's_metals": "Ga at 1.85 Å (4 O), Zn at 2.05 Å (4 O), In at 2.06 Å (6 O), Ga at 2.34 Å (5 O)", "atoms_within_3.5_Å_of_the_moving_O_xyz": "O 0.00 0.00 0.00; Ga 0.63 0.13 -1.73; Zn 1.91 -0.23 0.69; In -1.95 0.10 0.66; Ga 0.41 2.30 0.09; O 1.91 1.21 -0.75; O -2.28 -1.22 -1.06; O -1.46 2.50 -0.14; O -1.29 1.36 2.27; O 1.57 0.12 2.51; O -1.52 -1.47 2.15; O -0.59 0.93 -2.83; Zn -0.32 -0.06 3.14; O 2.92 -1.46 -0.35; O 1.37 -1.21 -2.73; Zn -1.29 -2.84 -1.47", "imaginary_wavenumber_cm⁻¹": 138}, "end": {"metals_about_the_emptied_site": "GaZn2"}, "end_over_the_start_eV": {"r²SCAN": 0.0, "HSE06": -0.02, "DD-PBE0": 0.01, "HISS": 0.01, "HSE06, relaxed": -0.02}, "barrier_eV": {"r²SCAN": 0.71, "HSE06": 0.71, "DD-PBE0": 0.75, "HISS": 0.82, "HSE06, relaxed": 0.71}, "barrier's_range_across_methods": {"eV": 0.12, "percent_of_their_mean": 16}, "zero-point_change_eV": -0.05, "rates": {"100 °C": {"prefactor_THz": 25.0, "log10_of_the_rate_per_second": {"r²SCAN": 3.7, "HSE06": 3.8, "DD-PBE0": 3.3, "HISS": 2.3, "HSE06, relaxed": 3.9}, "range_in_decades": 1.6}, "250 °C": {"prefactor_THz": 21.0, "log10_of_the_rate_per_second": {"r²SCAN": 6.4, "HSE06": 6.5, "DD-PBE0": 6.1, "HISS": 5.4, "HSE06, relaxed": 6.5}, "range_in_decades": 1.1}, "400 °C": {"prefactor_THz": 19.0, "log10_of_the_rate_per_second": {"r²SCAN": 7.9, "HSE06": 8.0, "DD-PBE0": 7.7, "HISS": 7.1, "HSE06, relaxed": 8.0}, "range_in_decades": 0.9}}}, {"hop": "the vacancy moves", "saddles_on_the_way": 6, "at_the_highest": "a rearrangement on the way", "film's_change": {"furthest_move": "O by 1.70 Å", "move_over_0.5_Å": "12 O, 10 Zn and 4 Ga", "bonds_broken": "1 In–O, 4 Ga–O and 9 Zn–O", "bonds_made": "1 In–O, 6 Ga–O and 8 Zn–O"}, "saddle": {"its_unstable_mode_moves_most": "O", "moving_O's_metals": "Zn at 1.87 Å (4 O), Zn at 1.97 Å (4 O), In at 2.11 Å (6 O)", "atoms_within_3.5_Å_of_the_moving_O_xyz": "O 0.00 0.00 0.00; Zn -0.39 1.12 1.45; Zn 1.33 0.93 -1.11; In -0.49 -1.68 -1.18; Ga -2.15 1.03 -0.91; O -1.53 -0.11 -2.23; O 1.54 -1.27 -1.84; O -1.36 2.40 0.15; O 1.25 0.54 2.59; O 2.90 0.52 -0.04; O -2.94 -0.02 0.41; Zn 0.71 -2.10 2.03; Ga 2.74 -1.32 -0.51; O -0.08 -3.15 0.42; O 0.60 1.86 -2.58; O 2.39 -2.28 1.01; O -0.95 -1.63 2.94", "imaginary_wavenumber_cm⁻¹": 67}, "end": {"metals_about_the_emptied_site": "GaZn3"}, "end_over_the_start_eV": {"r²SCAN": 0.55, "HSE06": 0.54, "DD-PBE0": 0.57, "HISS": 0.65, "HSE06, relaxed": 0.53}, "barrier_eV": {"r²SCAN": 0.77, "HSE06": 0.8, "DD-PBE0": 0.85, "HISS": 0.98, "HSE06, relaxed": 0.79}, "barrier's_range_across_methods": {"eV": 0.21, "percent_of_their_mean": 25}, "zero-point_change_eV": -0.06, "other_saddles_that_slow_it": [{"over_r²SCAN's_highest_eV": {"r²SCAN": -0.01, "HSE06": -0.03, "DD-PBE0": -0.05, "HISS": -0.1}, "imaginary_wavenumber_cm⁻¹": 49, "zero-point_change_eV": -0.02, "prefactor_THz": {"100 °C": 3.0, "250 °C": 2.7, "400 °C": 2.6}}], "rates": {"100 °C": {"prefactor_THz": 73.0, "log10_of_the_rate_per_second": {"r²SCAN": 2.3, "HSE06": 2.1, "DD-PBE0": 1.6, "HISS": 0.3, "HSE06, relaxed": 2.2}, "range_in_decades": 1.9}, "250 °C": {"prefactor_THz": 57.0, "log10_of_the_rate_per_second": {"r²SCAN": 5.1, "HSE06": 5.0, "DD-PBE0": 4.6, "HISS": 3.8, "HSE06, relaxed": 5.1}, "range_in_decades": 1.3}, "400 °C": {"prefactor_THz": 51.0, "log10_of_the_rate_per_second": {"r²SCAN": 6.7, "HSE06": 6.7, "DD-PBE0": 6.3, "HISS": 5.7, "HSE06, relaxed": 6.7}, "range_in_decades": 1.0}}, "notes": ["Its rates count the other saddle given too, while the barrier and the prefactor beside them are those of r²SCAN's highest alone. A height over it is from single points at both saddles, as the search left them, with spin tested only at a narrow gap. Relaxed HSE06 takes HSE06's."]}, {"hop": "the vacancy moves", "saddles_on_the_way": 9, "at_the_highest": "a rearrangement on the way", "film's_change": {"furthest_move": "O by 1.52 Å", "move_over_0.5_Å": "16 O, 6 Ga, 9 Zn and 1 In", "bonds_broken": "2 In–O, 5 Ga–O and 9 Zn–O", "bonds_made": "1 In–O, 7 Ga–O and 10 Zn–O"}, "saddle": {"its_unstable_mode_moves_most": "Ga", "moving_O's_metals": "Zn at 1.90 Å (4 O), Zn at 1.98 Å (4 O), In at 2.28 Å (7 O), Ga at 2.31 Å (5 O)", "atoms_within_3.5_Å_of_the_moving_O_xyz": "O 0.00 0.00 0.00; Zn -1.42 0.56 1.14; Zn 0.96 1.63 -0.59; In -1.07 -1.73 -1.03; Ga 1.98 -1.11 -0.46; O 2.60 0.60 -0.01; O 0.99 -1.88 -1.74; O -2.65 -0.88 0.38; O -2.13 -0.24 -2.13; O 0.00 1.88 -2.40; O 1.07 -0.22 2.85; Zn 0.42 -2.17 2.15; O 1.98 -2.29 0.96; O -0.58 -3.27 0.47; Zn 2.83 0.00 2.02", "imaginary_wavenumber_cm⁻¹": 48}, "end": {"metals_about_the_emptied_site": "GaZn3"}, "end_over_the_start_eV": {"r²SCAN": 0.94, "HSE06": 1.08, "DD-PBE0": 1.18, "HISS": 1.41, "HSE06, relaxed": 1.06}, "barrier_eV": {"r²SCAN": 1.1, "HSE06": 1.3, "DD-PBE0": 1.44, "HISS": 1.81, "HSE06, relaxed": 1.3}, "barrier's_range_across_methods": {"eV": 0.71, "percent_of_their_mean": 51}, "zero-point_change_eV": -0.2, "other_saddles_that_slow_it": [{"over_r²SCAN's_highest_eV": {"r²SCAN": -0.05, "HSE06": -0.15, "DD-PBE0": -0.19, "HISS": -0.37}, "imaginary_wavenumber_cm⁻¹": 65, "zero-point_change_eV": -0.12, "prefactor_THz": {"100 °C": 2400.0, "250 °C": 1600.0, "400 °C": 1300.0}}, {"over_r²SCAN's_highest_eV": {"r²SCAN": -0.11, "HSE06": -0.17, "DD-PBE0": -0.18, "HISS": -0.26}, "imaginary_wavenumber_cm⁻¹": 59, "zero-point_change_eV": -0.15, "prefactor_THz": {"100 °C": 1300.0, "250 °C": 650.0, "400 °C": 490.0}}], "rates": {"100 °C": {"prefactor_THz": 18000.0, "log10_of_the_rate_per_second": {"r²SCAN": 0.9, "HSE06": -1.4, "DD-PBE0": -3.2, "HISS": -8.2, "HSE06, relaxed": -1.3}, "range_in_decades": 9.2}, "250 °C": {"prefactor_THz": 7700.0, "log10_of_the_rate_per_second": {"r²SCAN": 4.7, "HSE06": 3.2, "DD-PBE0": 1.9, "HISS": -1.6, "HSE06, relaxed": 3.2}, "range_in_decades": 6.3}, "400 °C": {"prefactor_THz": 5400.0, "log10_of_the_rate_per_second": {"r²SCAN": 6.9, "HSE06": 5.7, "DD-PBE0": 4.8, "HISS": 2.1, "HSE06, relaxed": 5.7}, "range_in_decades": 4.8}}, "notes": ["Its prefactor is unusually large, as the modes are much softer at the saddle. The harmonic rate may be too high.", "Its rates count the other saddles given too, while the barrier and the prefactor beside them are those of r²SCAN's highest alone. A height over it is from single points at both saddles, as the search left them, with spin tested only at a narrow gap. Relaxed HSE06 takes HSE06's."]}]}, {"charge": "0", "start": {"vacant_O_site_in_the_perfect_film": {"its_metals_(and_how_many_O_each_has)": "Ga at 1.96 Å (5 O), Zn at 1.96 Å (4 O), Zn at 1.98 Å (4 O), Zn at 2.06 Å (4 O)", "Bader_charge_e": -1.3, "electron's_potential_energy_over_the_mean_at_O_eV": -0.24}, "trapped_electrons": {"of_the_highest_filled_level": "Zn with 3 O has 18% (and gains 0.49 e), Zn with 3 O has 16% (and gains 0.41 e), Zn with 3 O has 10% (and gains 0.25 e)", "closest_of_those_metals": "Zn–Zn at 2.53 Å, against 2.72 in the perfect film"}}, "search": "14 relaxations at neighbouring places, 24 NEBs and 31 saddles", "ionising": "It can give electrons to the conduction band. In r²SCAN the lowest such way found has its top 0.20 eV over the start. That is only an upper bound, and has no rate, since the band lies well over its true edge at this k-point. That way is lower than any hop that was found at this charge, so in r²SCAN it would probably ionise first.", "hops": [{"hop": "the vacancy moves", "saddles_on_the_way": 2, "at_the_highest": "a rearrangement on the way", "film's_change": {"furthest_move": "O by 1.64 Å", "move_over_0.5_Å": "6 O, 5 Zn, 2 Ga and 1 In", "bonds_broken": "1 In–O, 3 Ga–O and 6 Zn–O", "bonds_made": "2 In–O, 1 Ga–O and 7 Zn–O"}, "saddle": {"its_unstable_mode_moves_most": "O", "moving_O's_metals": "Zn at 1.96 Å (3 O), Zn at 2.01 Å (3 O), In at 2.12 Å (6 O)", "atoms_within_3.5_Å_of_the_moving_O_xyz": "O 0.00 0.00 0.00; Zn -0.11 1.51 1.25; Zn 1.13 1.39 -0.91; In -0.57 -1.73 -1.09; Ga -2.40 0.76 -0.85; O -1.53 -0.18 -2.23; O -2.70 -0.77 0.19; Ga 2.59 -1.16 -0.46; O 1.50 -1.73 -1.75; O 1.26 0.73 2.55; O 2.92 0.67 -0.18; Zn 0.85 -2.31 2.04; O 0.05 -3.23 0.48; O 2.54 -1.66 1.32; O 0.93 1.48 -2.82", "imaginary_wavenumber_cm⁻¹": 123}, "end": {"trapped_electrons": {"of_the_highest_filled_level": "Zn with 3 O has 21% (and gains 0.53 e), Zn with 4 O has 13% (and gains 0.32 e)", "closest_of_those_metals": "Zn–Zn at 2.55 Å, against 3.22 in the perfect film"}, "metals_about_the_emptied_site": "InGa2Zn"}, "end_over_the_start_eV": {"r²SCAN": -0.36, "HSE06": -0.38, "DD-PBE0": -0.36, "HISS": -0.4, "HSE06, relaxed": -0.41}, "barrier_eV": {"r²SCAN": 0.25, "HSE06": 0.27, "DD-PBE0": 0.28, "HISS": 0.32, "HSE06, relaxed": 0.28}, "barrier's_range_across_methods": {"eV": 0.07, "percent_of_their_mean": 25}, "zero-point_change_eV": -0.03, "rates": {"100 °C": {"prefactor_THz": 12.0, "log10_of_the_rate_per_second": {"r²SCAN": 9.7, "HSE06": 9.4, "DD-PBE0": 9.3, "HISS": 8.8, "HSE06, relaxed": 9.3}, "range_in_decades": 0.9}, "250 °C": {"prefactor_THz": 10.0, "log10_of_the_rate_per_second": {"r²SCAN": 10.6, "HSE06": 10.4, "DD-PBE0": 10.3, "HISS": 10.0, "HSE06, relaxed": 10.3}, "range_in_decades": 0.7}, "400 °C": {"prefactor_THz": 10.0, "log10_of_the_rate_per_second": {"r²SCAN": 11.1, "HSE06": 11.0, "DD-PBE0": 10.9, "HISS": 10.6, "HSE06, relaxed": 10.9}, "range_in_decades": 0.5}}, "notes": ["At the end, in r²SCAN, the highest filled level lies over the conduction edge or within 0.3 eV of it, so in a larger cell the band may take its electrons."]}]}], "note_on_the_runs": "A run of rough relaxations has up to four, with the time of all and the steps of the longest.", "run_times": ["rough r²SCAN relaxations of a search, in our DFT code, 11 runs (153 atoms): 129 to 467 s each on 8 vCPUs (AMD EPYC, Intel Xeon).", "rough r²SCAN bands, with their saddles and descents, in our DFT code, 171 runs (153 atoms): 62 to 2,805 s each on 8 vCPUs (AMD EPYC, AMD EPYC 9755, Intel Xeon).", "rough r²SCAN relaxations of a search, in our DFT code, 3 runs (153 atoms): 365 to 855 s each on 4 vCPUs (AMD EPYC, Intel Xeon).", "r²SCAN saddle search and single point, in our DFT code, 5 runs (153 atoms): 182 to 311 s each on 8 vCPUs (AMD EPYC).", "single points in HSE06, DD-PBE0, HISS, with the search for lower states, in our DFT code, 4 runs (153 atoms): 34 to 35 s each on one H200.", "HSE06 saddle search and single point, in our DFT code, 2 runs (153 atoms): 21 to 23 s each on one H200.", "r²SCAN relaxation and single point, in our DFT code, 4 runs (153 atoms): 172 to 396 s each on 8 vCPUs (AMD EPYC, Intel Xeon).", "HSE06 relaxation and single point, in our DFT code, 2 runs (153 atoms): 19 to 22 s each on one H200.", "the whole cell's rough r²SCAN force constants, by finite differences, in our DFT code, 8 runs (153 atoms): 141 to 194 s each on one H100.", "the whole cell's rough r²SCAN force constants, by finite differences, in our DFT code, 3 runs (153 atoms): 131 to 161 s each on one H200.", "single points in HSE06, DD-PBE0, HISS, with the search for lower states, in our DFT code, 4 runs (153 atoms): 35 to 82 s each on one H100.", "HSE06 saddle search and single point, in our DFT code, 2 runs (153 atoms): 25 to 44 s each on one H100.", "HSE06 relaxation and single point, in our DFT code, 2 runs (153 atoms): 25 to 26 s each on one H100.", "single points in r²SCAN, HSE06, DD-PBE0, HISS, with the search for lower states, in our DFT code, 8 runs (153 atoms): 40 to 58 s each on one H100."]}